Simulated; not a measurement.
{"material": "Pnma LaAsTe(101) on Fd-3m La₂Hf₂O₇(110)", "family": "junctions of semiconductors and insulators", "design": {"substrate": "La2Hf2O7", "film": "LaAsTe", "fit": 1}, "method": "One abrupt interface between two stoichiometric slabs in vacuum, at 0 K, with the film strained to the substrate. Indices are on the axes of each space group's standard setting. Each crystal was relaxed beforehand in r²SCAN+rVV10 in VASP. The learned potential PET-MAD ranked its faces and endings, and with D3 chose the arrangement, and but for magnetic metals and some other magnets set the film's thinning and inner displacements and each slab's far face, which DFT holds as they are. r²SCAN+rVV10 in our DFT code (PAW, 480 eV, dipole correction) relaxed up to 6 Å on each side of the interface, and the same atoms of each slab alone, for up to three pairs of endings. The values are those of the pair with the highest work of separation less the cost of its two cuts, which is the potential's less what the bare slabs gain in DFT. Band edges are those of the unstrained bulk crystals in HSE06, plus any spin–orbit shift from r²SCAN in VASP, lined up by the atoms' potentials in each slab's middle, and followed to the interface along any field there.", "check_against_measurements": {"summary": "The valence offsets were compared with published measurements on 103 pairs, whatever face was measured, and the conduction offsets on 40, many of them derived from measured gaps. They were 0.91 and 0.93 eV off (root mean square). Half of the valence offsets were within 0.38 eV, but 19 missed by over 1 eV, and the worst by 3.9 eV. Sorted afterwards, those with a face that is said to be made neutral by a partly filled plane, or with a warning of a field, did no better than predicting no change, and those with a gap of over 6 eV were about 1.2 eV off. The work and the dipole are unchecked. About a fifth of the library was added after this comparison: most of its magnets, ordered alloys and semimetals, every crystal of over 24 atoms, and those with Pr, Nd or a noble gas.", "properties": {"valence offset": {"bar": "missed, with a mean error in a change of 0.92 eV, against a bar of 0.35 and 1.76 for predicting no change", "least_change_taken_as_resolved": "0.95 eV"}, "conduction offset": {"bar": "missed, with a mean error in a change of 0.70 eV, against a bar of 0.35 and 1.42 for predicting no change", "least_change_taken_as_resolved": "0.95 eV"}}}, "known_limit": "Our DFT code often warns that a k-mesh, which is shifted off Γ, lacks the crystal's symmetry. For 107 bulk crystals with that warning, the HSE06 gaps were within 0.1 eV of VASP's. Its effect on the slabs is untested.", "warnings": ["Spin–orbit coupling may close or invert LaAsTe's gap, which these edges don't allow for, so they may be out by a few tenths of an eV.", "Nothing tests how far the two crystals would react in time, or whether this interface could be grown. Other faces, endings or oxygen contents can give very different values."], "caution": "Some of these results are doubtful; see the notes after them.", "substrate": {"formula": "La2Hf2O7", "space_group": "Fd-3m", "lattice_lengths_A": [10.736, 10.736, 10.736], "face": "(110)", "cells_in_the_ending": 1, "outer_planes_before_relaxing": "O₂, LaHf at 0.3 Å, O₂ at 0.7 Å, La₂Hf₂O₆ at 2.2 Å (the cut goes through a plane of O₄, and leaves it partly filled, with O₂)", "on_the_relaxed_bare_face": "each element's outermost atom lies at a depth of 0.0 Å for O, 0.2 Å for La and 0.3 Å for Hf", "hse06_gap_eV": 5.9, "r2scan_rvv10_gap_without_spin_orbit_coupling_eV": 4.76, "spin_orbit_coupling_included": true, "bare_ionisation_energy_eV": 6.67, "bare_electron_affinity_eV": 0.76}, "film": {"formula": "LaAsTe", "space_group": "Pnma", "lattice_lengths_A": [7.898, 4.183, 10.36], "face": "(101)", "cells_in_the_ending": 1, "outer_planes_before_relaxing": "LaTe, Te at 1.2 Å, LaAs at 2.0 Å, As at 2.5 Å", "on_the_relaxed_bare_face": "each element's outermost atom lies at a depth of 0.0 Å for Te, 0.5 Å for La and 2.1 Å for As", "note": "The lattice lengths are the unstrained crystal's, and the bare levels the strained film's.", "hse06_gap_eV": 0.46, "r2scan_rvv10_gap_without_spin_orbit_coupling_eV": 0.27, "spin_orbit_coupling_included": true, "bare_ionisation_energy_eV": 4.23, "bare_electron_affinity_eV": 3.78}, "fit": "3 cells of LaAsTe(101) on 2 of La₂Hf₂O₇(110), with [010] along [1-1-2], in 163.0 Å² and 364 atoms; the film is strained by +4.8% and −4.8% in the plane and +0.5% along its normal", "values": {"valence_offset_eV": 3.72, "conduction_offset_eV": -1.73, "work_of_separation_J_per_m2": 0.65, "shortest_distance_across_A": 2.2, "interface_dipole_eV": 1.28, "alignment": "straddling (type I), with the lower conduction edge in LaAsTe and the higher valence edge in LaAsTe"}, "standard_errors": {}, "definitions": {"valence_offset_eV": "The film's valence edge less the substrate's.", "conduction_offset_eV": "The film's conduction edge less the substrate's.", "work_of_separation_J_per_m2": "The energy to part the interface into two relaxed slabs, with the film still strained.", "shortest_distance_across_A": "The shortest distance between an atom of the substrate and one of the film.", "interface_dipole_eV": "How far joining raises the film's levels against the substrate's, from where a common vacuum level puts them."}, "search": ["the learned potential PET-MAD, with D3's dispersion, relaxed 32 placings, and has a work of separation of 0.65 J/m² for this one", "La₂Hf₂O₇ ends, before relaxing and in one cell of its face, in O₂, LaHf at 0.3 Å, O₂ at 0.7 Å, La₂Hf₂O₆ at 2.2 Å (the cut goes through a plane of O₄, and leaves it partly filled, with O₂)", "LaAsTe ends, before relaxing and in one cell of its face, in LaTe, Te at 1.2 Å, LaAs at 2.0 Å, As at 2.5 Å"], "other_endings": [], "bonding": "shortest distance across 2.20 Å (La–O, the film's atom first); contacts within 1.17 times their covalent radii and 0.7 Å of both atoms' shortest: La–O 2.5 per nm² at 2.20–2.82 Å, Te–La 2.5 per nm² at 3.18–3.93 Å", "structure": {"cell_A": [[7.592, 10.736, 0.0], [-7.592, 10.736, 0.0], [0.0, 0.0, 60.48]], "symbols": "O O La Hf O O La La Hf Hf O O O O O O O O O O La La Hf Hf O O O O La La Hf Hf O O O O O O O O O O La La Hf Hf O O O O La La Hf Hf O O O O O O O O O O La La Hf Hf O O O O La La Hf Hf O O O O O O O O O O La La Hf Hf O O O O La La Hf Hf O O O O O O O O La Hf O O O O La Hf O O La La Hf Hf O O O O O O O O O O La La Hf Hf O O O O La La Hf Hf O O O O O O O O O O La La Hf Hf O O O O La La Hf Hf O O O O O O O O O O La La Hf Hf O O O O La La Hf Hf O O O O O O O O O O La La Hf Hf O O O O La La Hf Hf O O O O O O O O La Hf O O Te La Te As La As As La As Te La Te Te La Te As La As As La As Te La Te Te La Te As La As As La As Te La Te Te La Te As La As As La As Te La Te Te La Te As La As As La As Te La Te Te La Te As La As As La As Te La Te Te La Te As La As As La As Te La Te Te La Te As La As As La As Te La Te Te La Te As La As As La As Te La Te Te La Te As La As As La As Te La Te Te La Te As La As As La As Te La Te Te La Te As La As As La As Te La Te", "substrate_atoms": 220, "positions_from_the_learned_potential_A": [[-1.69, 18.84, 7.23], [1.69, 8.11, 7.23], [3.79, 9.57, 7.44], [-0.0, 19.97, 7.57], [-6.12, 10.75, 7.79], [-1.47, 10.75, 7.79], [1.92, 6.7, 9.2], [-1.92, 17.43, 9.2], [-5.79, 11.94, 9.39], [-1.8, 11.94, 9.39], [3.79, 8.3, 9.25], [0.0, 16.24, 9.34], [0.0, 12.86, 9.32], [-3.8, 11.46, 9.07], [0.0, 19.28, 9.38], [-3.8, 15.92, 9.31], [1.58, 10.7, 10.89], [-5.34, 13.44, 10.75], [-2.26, 13.44, 10.75], [6.01, 10.7, 10.89], [-0.0, 14.78, 11.05], [3.8, 9.26, 11.29], [-0.0, 9.32, 11.28], [-3.8, 14.83, 11.08], [-1.58, 18.81, 11.56], [-2.24, 16.1, 11.58], [2.24, 5.36, 11.58], [1.58, 8.07, 11.57], [-1.9, 12.08, 13.1], [-5.69, 12.08, 13.1], [-1.9, 17.45, 13.1], [1.9, 6.71, 13.1], [-0.0, 13.42, 13.1], [3.8, 10.74, 13.1], [3.8, 7.57, 13.1], [-0.0, 5.85, 13.1], [-3.8, 13.9, 13.1], [-0.0, 10.26, 13.1], [-2.24, 16.1, 14.66], [-1.56, 18.79, 14.66], [1.56, 8.05, 14.66], [2.24, 5.37, 14.66], [3.8, 9.39, 15.0], [-0.0, 4.03, 15.0], [-3.8, 14.76, 15.0], [-0.0, 9.39, 15.0], [-5.35, 13.42, 15.34], [1.56, 10.74, 15.34], [6.03, 10.74, 15.34], [-2.24, 13.42, 15.34], [1.9, 6.71, 16.9], [-1.9, 17.45, 16.9], [-5.69, 12.08, 16.9], [-1.9, 12.08, 16.9], [3.8, 8.05, 16.9], [0.0, 5.37, 16.9], [0.0, 2.2, 16.9], [-3.8, 11.22, 16.9], [0.0, 8.53, 16.9], [-3.8, 15.62, 16.9], [-6.03, 10.74, 18.45], [-5.35, 13.42, 18.45], [-2.24, 13.42, 18.45], [-1.56, 10.74, 18.45], [-0.0, 4.03, 18.79], [3.8, 9.39, 18.79], [-0.0, 9.39, 18.79], [-3.8, 14.76, 18.79], [-1.56, 18.79, 19.13], [-2.24, 16.1, 19.13], [2.24, 5.37, 19.13], [1.56, 8.05, 19.13], [-1.92, 12.15, 20.64], [-5.67, 12.15, 20.66], [-1.88, 17.4, 20.67], [1.89, 6.68, 20.65], [-0.01, 2.7, 20.71], [-3.79, 10.75, 20.69], [3.8, 7.57, 20.69], [0.0, 5.86, 20.66], [-3.8, 13.92, 20.71], [0.02, 10.26, 20.71], [-2.23, 16.09, 22.22], [-1.56, 18.79, 22.23], [1.56, 8.06, 22.2], [2.24, 5.39, 22.24], [3.81, 9.24, 22.46], [-0.04, 4.03, 22.73], [-3.8, 14.83, 22.71], [0.01, 9.33, 22.55], [-5.39, 13.47, 22.97], [-5.99, 10.7, 22.94], [-1.65, 10.69, 22.91], [-2.23, 13.46, 22.95], [1.96, 6.65, 24.38], [-1.91, 17.43, 24.55], [-5.83, 12.02, 24.38], [-1.91, 12.01, 24.33], [3.77, 8.24, 24.52], [0.02, 5.52, 24.41], [-0.03, 2.21, 24.46], [-3.87, 11.84, 24.86], [0.15, 8.55, 24.47], [-3.78, 15.89, 24.46], [-6.13, 10.78, 25.99], [-1.77, 10.68, 25.88], [4.17, 9.64, 26.35], [-0.27, 9.51, 26.21], [-1.64, 18.86, 26.56], [-0.25, 9.66, 28.18], [-1.69, 8.11, 7.23], [1.69, 18.85, 7.23], [-3.8, 9.57, 7.44], [-0.0, 9.23, 7.57], [1.48, 10.75, 7.79], [6.12, 10.75, 7.79], [1.92, 17.43, 9.2], [-1.92, 6.7, 9.2], [1.8, 11.94, 9.39], [5.79, 11.94, 9.39], [-3.8, 8.3, 9.25], [0.0, 5.51, 9.34], [0.0, 2.12, 9.32], [3.8, 11.46, 9.07], [0.0, 8.55, 9.38], [3.8, 15.92, 9.31], [-6.01, 10.7, 10.89], [2.26, 13.44, 10.75], [5.34, 13.44, 10.75], [-1.58, 10.7, 10.89], [-0.0, 4.04, 11.05], [-3.8, 9.26, 11.29], [-0.0, 20.06, 11.28], [3.79, 14.83, 11.08], [-1.58, 8.07, 11.56], [-2.24, 5.36, 11.58], [2.24, 16.1, 11.58], [1.58, 18.81, 11.57], [5.69, 12.08, 13.1], [1.9, 12.08, 13.1], [-1.9, 6.71, 13.1], [1.9, 17.45, 13.1], [-0.0, 2.68, 13.1], [-3.8, 10.74, 13.1], [-3.8, 7.57, 13.1], [-0.0, 16.59, 13.1], [3.8, 13.9, 13.1], [0.0, 20.99, 13.1], [-2.24, 5.37, 14.66], [-1.56, 8.05, 14.66], [1.56, 18.79, 14.66], [2.24, 16.1, 14.66], [-3.8, 9.39, 15.0], [-0.0, 14.76, 15.0], [3.8, 14.76, 15.0], [-0.0, 20.13, 15.0], [2.24, 13.42, 15.34], [-6.03, 10.74, 15.34], [-1.56, 10.74, 15.34], [5.35, 13.42, 15.34], [1.9, 17.45, 16.9], [-1.9, 6.71, 16.9], [1.9, 12.08, 16.9], [5.69, 12.08, 16.9], [-3.8, 8.05, 16.9], [0.0, 16.1, 16.9], [0.0, 12.94, 16.9], [3.8, 11.22, 16.9], [0.0, 19.27, 16.9], [3.8, 15.62, 16.9], [1.56, 10.74, 18.45], [2.24, 13.42, 18.45], [5.35, 13.42, 18.45], [6.03, 10.74, 18.45], [-0.0, 14.76, 18.79], [-3.8, 9.39, 18.79], [-0.0, 20.13, 18.79], [3.8, 14.76, 18.79], [-1.56, 8.05, 19.13], [-2.24, 5.37, 19.13], [2.24, 16.1, 19.13], [1.56, 18.79, 19.13], [5.65, 12.16, 20.65], [1.92, 12.14, 20.65], [-1.88, 6.67, 20.68], [1.89, 17.4, 20.67], [0.01, 13.45, 20.74], [3.78, 10.75, 20.68], [-3.79, 7.56, 20.7], [0.0, 16.6, 20.66], [3.75, 13.91, 20.73], [0.01, 21.01, 20.69], [-2.25, 5.35, 22.21], [-1.54, 8.03, 22.26], [1.57, 18.8, 22.21], [2.22, 16.08, 22.23], [-3.79, 9.22, 22.48], [0.02, 14.77, 22.78], [3.78, 14.84, 22.75], [0.01, 20.08, 22.5], [2.23, 13.46, 23.16], [1.63, 10.69, 22.96], [5.97, 10.71, 22.87], [5.33, 13.46, 22.97], [1.96, 17.5, 24.56], [-1.9, 6.71, 24.57], [1.81, 11.93, 24.46], [5.78, 11.99, 24.34], [-3.75, 8.34, 24.58], [0.03, 16.24, 24.48], [-0.05, 12.78, 24.55], [3.81, 11.62, 24.84], [0.03, 19.27, 24.41], [3.81, 15.92, 24.51], [1.43, 10.77, 26.17], [6.22, 10.71, 25.83], [-4.08, 9.74, 26.5], [0.04, 19.95, 26.23], [-1.49, 7.87, 26.62], [1.73, 18.88, 26.53], [3.12, 15.24, 53.25], [3.73, 12.12, 52.71], [6.23, 10.41, 52.01], [-5.06, 10.27, 51.12], [-4.34, 7.12, 51.16], [5.55, 13.52, 50.62], [3.14, 12.56, 49.92], [0.44, 1.08, 49.69], [1.2, 19.35, 49.63], [2.51, 15.72, 48.79], [4.99, 13.95, 47.62], [5.67, 10.79, 47.57], [-5.65, 10.75, 46.84], [-4.97, 7.59, 46.79], [2.57, 13.01, 45.66], [-1.15, 2.16, 44.83], [-0.45, 20.46, 44.8], [-3.22, 8.95, 44.37], [-5.54, 8.06, 43.72], [4.34, 14.45, 43.3], [5.06, 11.29, 43.27], [-6.26, 11.17, 42.44], [-3.79, 9.43, 41.31], [1.95, 13.43, 41.26], [-1.77, 2.65, 40.53], [6.5, 10.22, 40.48], [1.38, 19.22, 39.35], [2.72, 15.52, 38.52], [3.42, 12.36, 38.49], [-6.94, 11.58, 38.06], [5.92, 10.69, 37.41], [-4.44, 9.92, 36.99], [1.34, 13.92, 36.96], [5.2, 13.8, 36.12], [0.08, 1.32, 34.99], [0.76, 19.64, 34.95], [-2.96, 8.86, 34.22], [2.78, 12.85, 34.17], [5.26, 11.09, 33.01], [-6.07, 11.07, 32.08], [-5.37, 7.85, 32.1], [4.57, 14.29, 31.85], [2.15, 13.34, 31.15], [-0.57, 1.83, 30.65], [0.1, 20.02, 30.58], [-3.66, 9.28, 29.72], [3.99, 14.77, 29.03], [4.56, 11.62, 28.78], [-1.95, 8.09, 53.25], [-1.33, 4.96, 52.71], [1.17, 3.25, 52.01], [-2.53, 13.85, 51.12], [-1.81, 10.69, 51.16], [0.49, 6.37, 50.62], [-1.92, 5.4, 49.92], [2.97, 4.66, 49.69], [-3.86, 12.19, 49.63], [-2.55, 8.56, 48.79], [-0.07, 6.79, 47.62], [0.61, 3.64, 47.57], [-3.11, 14.33, 46.84], [-2.44, 11.17, 46.79], [-2.49, 5.85, 45.66], [1.38, 5.73, 44.83], [-5.51, 13.3, 44.8], [-0.69, 12.53, 44.37], [-3.01, 11.64, 43.72], [-0.72, 7.29, 43.3], [-0.0, 4.13, 43.27], [-3.73, 14.75, 42.44], [-1.26, 13.0, 41.31], [-3.11, 6.27, 41.26], [0.76, 6.22, 40.53], [1.44, 3.06, 40.48], [-3.68, 12.06, 39.35], [-2.34, 8.37, 38.52], [-1.64, 5.2, 38.49], [-4.41, 15.16, 38.06], [0.86, 3.53, 37.41], [-1.91, 13.5, 36.99], [-3.72, 6.76, 36.96], [0.14, 6.64, 36.12], [2.61, 4.9, 34.99], [-4.3, 12.48, 34.95], [-0.43, 12.43, 34.22], [-2.28, 5.69, 34.17], [0.2, 3.93, 33.01], [-3.57, 14.63, 32.13], [-2.77, 11.43, 32.07], [-0.42, 7.06, 31.88], [-2.89, 6.1, 31.19], [1.95, 5.32, 30.59], [-4.92, 12.85, 30.58], [-1.03, 12.94, 29.82], [-1.04, 7.64, 28.89], [-0.46, 4.35, 28.47], [0.58, 11.67, 53.25], [1.2, 8.54, 52.71], [3.7, 6.83, 52.01], [-0.0, 17.43, 51.12], [0.72, 14.27, 51.16], [3.02, 9.94, 50.62], [0.61, 8.98, 49.92], [5.5, 8.24, 49.69], [-1.33, 15.77, 49.63], [-0.02, 12.14, 48.79], [2.46, 10.37, 47.62], [3.14, 7.22, 47.57], [-0.58, 17.91, 46.84], [0.1, 14.75, 46.79], [0.04, 9.43, 45.66], [3.91, 9.31, 44.83], [-2.98, 16.88, 44.8], [1.84, 16.11, 44.37], [-0.48, 15.22, 43.72], [1.81, 10.87, 43.3], [2.53, 7.71, 43.27], [-1.2, 18.33, 42.44], [1.27, 16.58, 41.31], [-0.58, 9.85, 41.26], [3.29, 9.8, 40.53], [3.97, 6.64, 40.48], [-1.15, 15.64, 39.35], [0.19, 11.94, 38.52], [0.89, 8.78, 38.49], [-1.88, 18.74, 38.06], [3.39, 7.11, 37.41], [0.62, 17.08, 36.99], [-1.19, 10.34, 36.96], [2.67, 10.22, 36.12], [5.14, 8.48, 34.99], [-1.77, 16.06, 34.95], [2.1, 16.01, 34.22], [0.25, 9.27, 34.17], [2.72, 7.47, 33.0], [-1.04, 18.22, 32.12], [-0.29, 15.03, 32.14], [2.04, 10.64, 31.82], [-0.28, 9.67, 31.29], [4.44, 8.92, 30.68], [-2.41, 16.46, 30.66], [1.48, 16.41, 29.8], [1.27, 11.09, 28.87], [2.38, 7.66, 28.28]], "relaxed_positions_A": [[-1.69, 18.84, 7.23], [1.69, 8.11, 7.23], [3.79, 9.57, 7.44], [-0.0, 19.97, 7.57], [-6.12, 10.75, 7.79], [-1.47, 10.75, 7.79], [1.92, 6.7, 9.2], [-1.92, 17.43, 9.2], [-5.79, 11.94, 9.39], [-1.8, 11.94, 9.39], [3.79, 8.3, 9.25], [0.0, 16.24, 9.34], [0.0, 12.86, 9.32], [-3.8, 11.46, 9.07], [0.0, 19.28, 9.38], [-3.8, 15.92, 9.31], [1.58, 10.7, 10.89], [-5.34, 13.44, 10.75], [-2.26, 13.44, 10.75], [6.01, 10.7, 10.89], [-0.0, 14.78, 11.05], [3.8, 9.26, 11.29], [-0.0, 9.32, 11.28], [-3.8, 14.83, 11.08], [-1.58, 18.81, 11.56], [-2.24, 16.1, 11.58], [2.24, 5.36, 11.58], [1.58, 8.07, 11.57], [-1.9, 12.08, 13.1], [-5.69, 12.08, 13.1], [-1.9, 17.45, 13.1], [1.9, 6.71, 13.1], [0.0, 13.42, 13.1], [3.8, 10.74, 13.1], [3.8, 7.57, 13.1], [0.0, 5.85, 13.1], [-3.8, 13.9, 13.1], [0.0, 10.26, 13.1], [-2.24, 16.1, 14.66], [-1.56, 18.79, 14.66], [1.56, 8.05, 14.66], [2.24, 5.37, 14.66], [3.8, 9.39, 15.0], [0.0, 4.03, 15.0], [-3.8, 14.76, 15.0], [0.0, 9.39, 15.0], [-5.35, 13.42, 15.34], [1.56, 10.74, 15.34], [6.03, 10.74, 15.34], [-2.24, 13.42, 15.34], [1.9, 6.71, 16.9], [-1.9, 17.45, 16.9], [-5.69, 12.08, 16.9], [-1.9, 12.08, 16.9], [3.8, 8.05, 16.9], [0.0, 5.37, 16.9], [0.0, 2.2, 16.9], [-3.8, 11.22, 16.9], [0.0, 8.53, 16.9], [-3.8, 15.62, 16.9], [-6.03, 10.74, 18.45], [-5.35, 13.42, 18.45], [-2.24, 13.42, 18.45], [-1.56, 10.74, 18.45], [0.0, 4.03, 18.79], [3.8, 9.39, 18.79], [0.0, 9.39, 18.79], [-3.8, 14.76, 18.79], [-1.56, 18.79, 19.13], [-2.24, 16.1, 19.13], [2.24, 5.37, 19.13], [1.56, 8.05, 19.13], [-1.92, 12.15, 20.66], [-5.67, 12.15, 20.69], [-1.88, 17.4, 20.69], [1.89, 6.68, 20.67], [-0.01, 2.7, 20.71], [-3.79, 10.75, 20.69], [3.8, 7.57, 20.69], [0.0, 5.86, 20.66], [-3.8, 13.93, 20.71], [0.02, 10.25, 20.71], [-2.23, 16.09, 22.22], [-1.55, 18.79, 22.23], [1.57, 8.05, 22.21], [2.24, 5.39, 22.25], [3.81, 9.24, 22.49], [-0.03, 4.03, 22.73], [-3.8, 14.83, 22.71], [0.01, 9.31, 22.55], [-5.38, 13.46, 22.95], [-5.98, 10.7, 22.93], [-1.64, 10.7, 22.89], [-2.22, 13.46, 22.93], [1.96, 6.63, 24.44], [-1.91, 17.42, 24.62], [-5.81, 12.01, 24.39], [-1.89, 12.02, 24.32], [3.77, 8.22, 24.54], [0.02, 5.51, 24.41], [-0.02, 2.19, 24.45], [-3.85, 11.79, 24.8], [0.13, 8.52, 24.47], [-3.78, 15.86, 24.47], [-6.11, 10.76, 25.98], [-1.73, 10.69, 25.85], [4.17, 9.65, 26.37], [-0.26, 9.5, 26.22], [-1.62, 18.86, 26.56], [-0.3, 9.7, 28.17], [-1.69, 8.11, 7.23], [1.69, 18.85, 7.23], [-3.8, 9.57, 7.44], [-0.0, 9.23, 7.57], [1.48, 10.75, 7.79], [6.12, 10.75, 7.79], [1.92, 17.43, 9.2], [-1.92, 6.7, 9.2], [1.8, 11.94, 9.39], [5.79, 11.94, 9.39], [-3.8, 8.3, 9.25], [0.0, 5.51, 9.34], [0.0, 2.12, 9.32], [3.8, 11.46, 9.07], [0.0, 8.55, 9.38], [3.8, 15.92, 9.31], [-6.01, 10.7, 10.89], [2.26, 13.44, 10.75], [5.34, 13.44, 10.75], [-1.58, 10.7, 10.89], [-0.0, 4.04, 11.05], [-3.8, 9.26, 11.29], [-0.0, 20.06, 11.28], [3.79, 14.83, 11.08], [-1.58, 8.07, 11.56], [-2.24, 5.36, 11.58], [2.24, 16.1, 11.58], [1.58, 18.81, 11.57], [5.69, 12.08, 13.1], [1.9, 12.08, 13.1], [-1.9, 6.71, 13.1], [1.9, 17.45, 13.1], [0.0, 2.68, 13.1], [-3.8, 10.74, 13.1], [-3.8, 7.57, 13.1], [0.0, 16.59, 13.1], [3.8, 13.9, 13.1], [0.0, 20.99, 13.1], [-2.24, 5.37, 14.66], [-1.56, 8.05, 14.66], [1.56, 18.79, 14.66], [2.24, 16.1, 14.66], [-3.8, 9.39, 15.0], [0.0, 14.76, 15.0], [3.8, 14.76, 15.0], [0.0, 20.13, 15.0], [2.24, 13.42, 15.34], [-6.03, 10.74, 15.34], [-1.56, 10.74, 15.34], [5.35, 13.42, 15.34], [1.9, 17.45, 16.9], [-1.9, 6.71, 16.9], [1.9, 12.08, 16.9], [5.69, 12.08, 16.9], [-3.8, 8.05, 16.9], [0.0, 16.1, 16.9], [0.0, 12.94, 16.9], [3.8, 11.22, 16.9], [0.0, 19.27, 16.9], [3.8, 15.62, 16.9], [1.56, 10.74, 18.45], [2.24, 13.42, 18.45], [5.35, 13.42, 18.45], [6.03, 10.74, 18.45], [0.0, 14.76, 18.79], [-3.8, 9.39, 18.79], [0.0, 20.13, 18.79], [3.8, 14.76, 18.79], [-1.56, 8.05, 19.13], [-2.24, 5.37, 19.13], [2.24, 16.1, 19.13], [1.56, 18.79, 19.13], [5.66, 12.15, 20.67], [1.92, 12.14, 20.68], [-1.88, 6.66, 20.69], [1.89, 17.4, 20.68], [0.01, 13.45, 20.73], [3.79, 10.75, 20.69], [-3.79, 7.56, 20.69], [0.0, 16.6, 20.66], [3.76, 13.91, 20.73], [0.01, 21.01, 20.69], [-2.25, 5.35, 22.22], [-1.54, 8.03, 22.26], [1.57, 18.79, 22.22], [2.23, 16.08, 22.23], [-3.79, 9.23, 22.49], [0.02, 14.77, 22.78], [3.78, 14.84, 22.76], [0.01, 20.07, 22.5], [2.24, 13.44, 23.11], [1.61, 10.69, 22.96], [5.99, 10.71, 22.87], [5.34, 13.45, 22.96], [1.95, 17.47, 24.58], [-1.9, 6.7, 24.59], [1.81, 11.93, 24.45], [5.79, 11.99, 24.35], [-3.76, 8.31, 24.56], [0.02, 16.23, 24.48], [-0.03, 12.8, 24.52], [3.81, 11.56, 24.77], [0.04, 19.26, 24.41], [3.81, 15.88, 24.52], [1.44, 10.75, 26.14], [6.23, 10.71, 25.83], [-4.02, 9.69, 26.48], [0.07, 19.95, 26.23], [-1.58, 7.91, 26.63], [1.75, 18.86, 26.52], [3.05, 15.31, 53.3], [3.67, 12.18, 52.76], [6.16, 10.47, 52.06], [-5.13, 10.34, 51.18], [-4.41, 7.18, 51.21], [5.49, 13.59, 50.67], [3.08, 12.63, 49.97], [0.38, 1.14, 49.74], [1.13, 19.41, 49.68], [2.44, 15.78, 48.84], [4.93, 14.02, 47.67], [5.6, 10.86, 47.62], [-5.71, 10.82, 46.9], [-5.03, 7.65, 46.84], [2.5, 13.07, 45.71], [-1.22, 2.22, 44.88], [-0.51, 20.53, 44.85], [-3.29, 9.01, 44.42], [-5.61, 8.12, 43.77], [4.28, 14.51, 43.35], [4.99, 11.35, 43.32], [-6.33, 11.24, 42.49], [-3.86, 9.49, 41.36], [1.88, 13.49, 41.31], [-1.84, 2.71, 40.59], [6.43, 10.28, 40.53], [1.31, 19.28, 39.4], [2.65, 15.59, 38.57], [3.36, 12.42, 38.54], [-7.01, 11.64, 38.11], [5.86, 10.75, 37.46], [-4.5, 9.99, 37.04], [1.27, 13.98, 37.01], [5.13, 13.87, 36.18], [0.02, 1.38, 35.05], [0.69, 19.7, 35.0], [-3.03, 8.92, 34.27], [2.71, 12.92, 34.22], [5.19, 11.15, 33.05], [-6.11, 11.09, 32.24], [-5.39, 7.88, 32.14], [4.53, 14.35, 31.89], [2.05, 13.39, 31.14], [-0.62, 1.91, 30.75], [0.07, 20.14, 30.66], [-3.7, 9.33, 29.75], [3.97, 14.79, 29.05], [4.54, 11.66, 28.81], [-2.01, 8.15, 53.3], [-1.4, 5.02, 52.76], [1.1, 3.32, 52.06], [-2.6, 13.92, 51.18], [-1.88, 10.76, 51.21], [0.43, 6.43, 50.67], [-1.98, 5.47, 49.97], [2.91, 4.72, 49.74], [-3.93, 12.25, 49.68], [-2.62, 8.62, 48.84], [-0.14, 6.86, 47.67], [0.54, 3.7, 47.62], [-3.18, 14.39, 46.9], [-2.5, 11.23, 46.84], [-2.56, 5.92, 45.71], [1.31, 5.8, 44.88], [-5.57, 13.37, 44.85], [-0.76, 12.59, 44.42], [-3.08, 11.7, 43.77], [-0.78, 7.36, 43.35], [-0.07, 4.2, 43.32], [-3.8, 14.81, 42.49], [-1.33, 13.07, 41.36], [-3.18, 6.33, 41.31], [0.69, 6.29, 40.59], [1.37, 3.13, 40.53], [-3.75, 12.13, 39.4], [-2.41, 8.43, 38.57], [-1.7, 5.26, 38.54], [-4.48, 15.22, 38.11], [0.79, 3.6, 37.46], [-1.97, 13.57, 37.04], [-3.79, 6.83, 37.01], [0.07, 6.71, 36.18], [2.55, 4.96, 35.05], [-4.37, 12.54, 35.0], [-0.5, 12.5, 34.27], [-2.35, 5.76, 34.22], [0.16, 4.0, 33.07], [-3.61, 14.66, 32.26], [-2.79, 11.45, 32.12], [-0.45, 7.09, 31.96], [-2.92, 6.14, 31.22], [1.9, 5.38, 30.67], [-4.96, 12.98, 30.71], [-1.0, 12.99, 29.88], [-1.07, 7.67, 28.93], [-0.47, 4.38, 28.5], [0.52, 11.73, 53.3], [1.13, 8.6, 52.76], [3.63, 6.89, 52.06], [-0.07, 17.5, 51.18], [0.65, 14.34, 51.21], [2.96, 10.01, 50.67], [0.55, 9.05, 49.97], [5.44, 8.3, 49.74], [-1.4, 15.83, 49.68], [-0.09, 12.2, 48.84], [2.4, 10.44, 47.67], [3.07, 7.28, 47.62], [-0.65, 17.97, 46.9], [0.03, 14.81, 46.84], [-0.03, 9.49, 45.71], [3.84, 9.38, 44.88], [-3.04, 16.95, 44.85], [1.77, 16.17, 44.42], [-0.55, 15.28, 43.77], [1.75, 10.94, 43.35], [2.46, 7.77, 43.32], [-1.27, 18.39, 42.49], [1.2, 16.65, 41.36], [-0.65, 9.91, 41.31], [3.22, 9.87, 40.59], [3.9, 6.71, 40.53], [-1.22, 15.7, 39.4], [0.12, 12.01, 38.57], [0.83, 8.84, 38.54], [-1.95, 18.8, 38.11], [3.32, 7.18, 37.46], [0.56, 17.15, 37.04], [-1.26, 10.41, 37.01], [2.6, 10.29, 36.18], [5.08, 8.54, 35.05], [-1.84, 16.12, 35.0], [2.03, 16.08, 34.27], [0.18, 9.34, 34.22], [2.66, 7.53, 33.05], [-1.08, 18.26, 32.25], [-0.34, 15.08, 32.22], [2.0, 10.7, 31.91], [-0.31, 9.68, 31.32], [4.39, 8.98, 30.75], [-2.44, 16.57, 30.71], [1.45, 16.42, 29.84], [1.26, 11.05, 28.94], [2.33, 7.64, 28.22]], "largest_force_eV_per_A": 0.07}, "notes_on_the_results": {"warnings": ["La₂Hf₂O₇'s bare levels, and so the dipole, are those of its partly filled plane, and may be far from a real surface's. So may the line-up, where the crystals hardly bond.", "The joined cell has rearranged, moving an atom of O in La₂Hf₂O₇ by 2.9 Å, and another search could end elsewhere."]}, "run_times": ["structure search with the learned potential PET-MAD and D3 (364 atoms): 1,418 s on 16 vCPUs (AMD EPYC).", "r²SCAN+rVV10 potentials and edges of a bulk crystal in our DFT code, 2 runs (12 to 22 atoms): 9 to 10 s each on 16 vCPUs (AMD EPYC, Intel Xeon).", "HSE06 band edges of a bulk crystal in our DFT code (22 atoms): 20 s on 60 vCPUs (AMD EPYC).", "HSE06 band edges of a bulk crystal in our DFT code (12 atoms): 24 s on 16 vCPUs (AMD EPYC).", "r²SCAN+rVV10 relaxation of a slab in our DFT code (364 atoms): 1,993 s on 60 vCPUs (AMD EPYC).", "r²SCAN+rVV10 single point of a slab in our DFT code (364 atoms): 442 s on 60 vCPUs (AMD EPYC).", "r²SCAN+rVV10 relaxation of a slab in our DFT code, 2 runs (144 to 220 atoms): 435 to 947 s each on 16 vCPUs (AMD EPYC).", "r²SCAN+rVV10 single point of a slab in our DFT code, 2 runs (144 to 220 atoms): 284 to 321 s each on 16 vCPUs (AMD EPYC)."]}